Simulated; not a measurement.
{"series": "Ni clusters on monolayer 1T-SnS₂", "what_changes": "the number of atoms", "about": "These values are gathered from the members' own records, and the series may have further members that aren't given here. A pair of members is compared in the methods that have both. The methods disagree on it if two put it in opposite orders, each by more than any stated margin, and it's otherwise too close to tell if one is within that margin. Signs are counted likewise. A percentage is null where the mean size is within the margin. Agreement between methods doesn't show that they're right.", "quantities": [{"quantity": "energy per atom over the bulk metal, in eV", "methods_and_checks": ["Slab DFT in our DFT code, on the lowest flat and heaped clusters that a search with learned potentials and DFT found. Each semilocal method relaxed those, and any hybrid's or VASP's values are single points. A positive binding is a gain. One that breaks or much stretches a bond of the slab counts as reacted, and is used only where no other was found, or where most clusters react. A cluster is heaped if an atom sits on top of others, or stands over 1.2 Å above one and clearly further from the slab, so an upright one counts. Any other is called flat, and can be tilted, puckered or even three-dimensional. Either may be a saddle. This method missed our own marks against measurements. In r²SCAN+rVV10, dimers' binding on metals had a median error of 47% (0.09 eV; always guessing the measured median gives 34%), too strong in 6 of 14, with the right sign in 10 of 11 changes over 0.1 eV. Lone atoms' binding, nearly all on metals, had a median error of 26% (0.53 eV; always guessing the measured median gives 15%), too strong in 21 of 26, with the right sign in 48 of 62 changes over 0.1 eV. Whether the flat cluster of six is the lower gave the observed wetting in 50 of 59 pairs, and wrongly said 'wets' in 9 and 'does not wet' in 0, while guessing that metals alone are wetted gets 50. No nitride, silica or passivated face was among these. The search can miss a form's lowest cluster, and the slab, its mesh or a sheet's cell can be too small. A search of twice the effort from another seed, on 25 random pairs whose surface mostly stays intact, ended over 0.1 eV lower for 8 of 129 structures and as much higher for 1 (by at most 1.2 eV, or 11% of that one's binding against free atoms). It found 6 forms that the first hadn't, and missed 3. With a denser mesh (and a metal one layer thicker) or a wider sheet, the binding per atom of 12 clusters of four against free atoms moved by at most 0.09 eV (2%). Heaped less flat moved by at most 0.11 eV (10% of its mean size), but for one case whose new search missed the lowest heap, by 2.0 eV."], "members": [{"member": "2 atoms", "note": "The surface reacts, and a lower structure may well have been missed.", "r²SCAN+rVV10": 0.66, "PBEsol": 0.36, "rev-vdW-DF2": 0.41}, {"member": "3 atoms", "note": "The surface reacts, and a lower structure may well have been missed.", "r²SCAN+rVV10": 0.44, "PBEsol": 0.22, "rev-vdW-DF2": 0.23}], "agreement": {"margin": 0.04, "all methods": {"on_each_member's_sign": {"agree": 2, "disagree": 0}, "on_each_pair's_order": {"agree": 1, "disagree": 0}}, "PBEsol against r²SCAN+rVV10": {"on_each_member's_sign": {"agree": 2, "disagree": 0}, "on_each_pair's_order": {"agree": 1, "disagree": 0}, "mean_difference": -0.26, "mean_absolute_difference_as_percent_of_the_mean_size": 47.3, "mean_absolute_difference_in_changes_between_members_as_percent_of_their_mean_size": 36.4}, "rev-vdW-DF2 against r²SCAN+rVV10": {"on_each_member's_sign": {"agree": 2, "disagree": 0}, "on_each_pair's_order": {"agree": 1, "disagree": 0}, "mean_difference": -0.23, "mean_absolute_difference_as_percent_of_the_mean_size": 41.8, "mean_absolute_difference_in_changes_between_members_as_percent_of_their_mean_size": 18.2}}}]}